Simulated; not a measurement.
{"formula": "Na3CmCl6", "space_group": "R3", "property": "magnetic ground state among collinear orders", "method": {"name": "r²SCAN+rVV10", "program": "dft", "known_error": "On compounds of Ce, Yb and the actinides in our tests, it told rightly whether a magnet has a net moment or is an antiferromagnet in 29 of 41, and gave moments to 30 of 43 that have no magnetic order."}, "notes": ["The moments are spins alone, and a site's is that within a sphere whose radius is about 0.4 of its atom's shortest bond.", "The values with spin–orbit coupling rest on a further run, with no atom moved and the spins started along c. All the others leave it out.", "Nearly all the compounds of Cm from which the hull is built are copies of like elements' compounds, so a missing competing phase is likelier than usual.", "The gap of a halide in r²SCAN+rVV10 is typically 25 to 35% too narrow, by our tests.", "With spin–orbit coupling a gap in r²SCAN+rVV10 is usually too narrow, so it needn't be nearer the real one than the gap without."], "caution": "Some of these results are doubtful; see the notes after them.", "structure": {"cell": {"a": 6.941, "c": 18.695}, "sites": [["Na", "3a", 0, 0, 0], ["Na", "3a", 0, 0, 0.1994], ["Na", "3a", 0, 0, 0.4956], ["Cm", "3a", 0, 0, 0.6939], ["Cl", "9b", 0.0306, 0.351, 0.7659], ["Cl", "9b", 0.0316, 0.6663, 0.267]], "relaxed_in": "r²SCAN+rVV10", "starting_structure": "a guess, made by putting other elements into another crystal's structure, with its cell estimated from like compounds, by learned potentials and a fit to DFT's volumes"}, "values": {"magnetic_order": "ferromagnetic", "kind_of_order_is_decided_in_this_method": false, "net_moment_μB_per_formula_unit": 7.0, "magnetisation_T": 0.31, "site_moments_μB": {"Cm": 6.67}, "with_spin_orbit": {"sizes_of_spin_moments_μB": {"Cm": 6.5}, "net_spin_moment_μB_per_formula_unit": 6.84}, "without_it_on_the_same_k_points": {"sizes_of_spin_moments_μB": {"Cm": 6.67}, "net_spin_moment_μB_per_formula_unit": 7.0}}, "ground_state": {"method": "r²SCAN+rVV10", "program": "dft", "energy_above_hull_meV_per_atom": 31}, "notes_on_the_results": {"notes": ["The lowest orders that were compared lie within 1 meV per magnetic atom of each other, so in this method the crystal would order only below about 10 K, if at all, unless other pairs of spins couple more strongly.", "The magnetic order is undecided, since the lowest states are too close to rank with confidence. One of them has opposed spins and no net moment, and the values are for another.", "This is the lowest state found from four collinear starts. With the full k-points, and relaxed only where that promised a gain, the best other state, in which the share of Cm–Cm pairs that are opposed is 2/3 at 6.94 Å and 2/3 at 7.41 Å, lies within 0.1 meV per Cm of it. The gap depends on the order: in r²SCAN+rVV10 and on the same k-points, another state, with opposed spins and no net moment, has a gap that is 0.08 eV wider."]}}